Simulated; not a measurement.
{"series": "Diffusion of Au along interfaces of Rh (fcc)", "what_changes": "the liner or cap", "about": "These values are gathered from the members' own records, and the series may have further members that aren't given here. A pair of members is compared in the methods that have both. The methods disagree on it if two put it in opposite orders, each by more than any stated margin, and it's otherwise too close to tell if one is within that margin. Signs are counted likewise. A percentage is null where the mean size is within the margin. Agreement between methods doesn't show that they're right.", "quantities": [{"quantity": "activation energy in the easiest direction, in eV", "methods_and_checks": ["r²SCAN forms and saddles in the DFT code, from a learned potential's search, with the other methods as single points on those structures, scaled to their own lattices. They're at 0 K, with one defect in a small periodic cell. Each activation energy counts from the lowest state in its own cell, so an interface that binds the mover can have a higher one than the crystal and still carry more. H, B, C, N and O were made to travel only as interstitials. Guests weren't tried inside the liner or cap. This sort missed its lab check, of activation energies along wires' interfaces. Differences between liners or caps were off by 0.39 eV, or 128% of their measured size. Real liners and caps are often amorphous, and ours are crystals."], "members": [{"member": "coincidence interface of Rh(111) with Al-terminated α-Al2O3(0001)", "r²SCAN": 2.53, "PBEsol": 2.73, "RPBE": 2.29}, {"member": "coincidence interface of Rh(111) with O-terminated α-quartz SiO2(0001)", "r²SCAN": 2.82, "PBEsol": 3.3, "RPBE": 2.87}, {"member": "coincidence interface of Rh(111) with Ti-terminated TiN(111)", "note": "For Au in place of Rh, with one Rh vacancy, at the interface: the host can rebuild around it into a structure that is 0.62 eV lower in r²SCAN, at the relaxations' settings. That was set aside, so its forms here are only metastable, and a route through rebuilt ones might have a lower top.", "r²SCAN": 3.11, "PBEsol": 3.4, "RPBE": 2.9}, {"member": "coincidence interface of Rh(111) with β-Si3N4(0001)", "r²SCAN": 2.95, "PBEsol": 3.31, "RPBE": 2.64}], "agreement": {"margin": 0.05, "all methods": {"on_each_member's_sign": {"agree": 4, "disagree": 0}, "on_each_pair's_order": {"agree": 4, "disagree": 1, "too_close_to_tell": 1}}, "PBEsol against r²SCAN": {"on_each_member's_sign": {"agree": 4, "disagree": 0}, "on_each_pair's_order": {"agree": 5, "disagree": 0, "too_close_to_tell": 1}, "mean_difference": 0.333, "mean_absolute_difference_as_percent_of_the_mean_size": 11.7, "mean_absolute_difference_in_changes_between_members_as_percent_of_their_mean_size": 48.7}, "RPBE against r²SCAN": {"on_each_member's_sign": {"agree": 4, "disagree": 0}, "on_each_pair's_order": {"agree": 4, "disagree": 1, "too_close_to_tell": 1}, "mean_difference": -0.177, "mean_absolute_difference_as_percent_of_the_mean_size": 7.1, "mean_absolute_difference_in_changes_between_members_as_percent_of_their_mean_size": 59.4}}}, {"quantity": "segregation energy of the lowest state, in eV (negative where it's bound)", "methods_and_checks": ["r²SCAN forms and saddles in the DFT code, from a learned potential's search, with the other methods as single points on those structures, scaled to their own lattices. They're at 0 K, with one defect in a small periodic cell. Each activation energy counts from the lowest state in its own cell, so an interface that binds the mover can have a higher one than the crystal and still carry more. H, B, C, N and O were made to travel only as interstitials. Guests weren't tried inside the liner or cap. This sort missed its lab check, of activation energies along wires' interfaces. Differences between liners or caps were off by 0.39 eV, or 128% of their measured size. Real liners and caps are often amorphous, and ours are crystals."], "members": [{"member": "coincidence interface of Rh(111) with Al-terminated α-Al2O3(0001)", "r²SCAN": -0.25, "PBEsol": -0.24, "RPBE": -0.29}, {"member": "coincidence interface of Rh(111) with O-terminated α-quartz SiO2(0001)", "r²SCAN": -0.87, "PBEsol": -1.15, "RPBE": -1.28}, {"member": "coincidence interface of Rh(111) with Ti-terminated TiN(111)", "note": "For Au in place of Rh, with one Rh vacancy, at the interface: the host can rebuild around it into a structure that is 0.62 eV lower in r²SCAN, at the relaxations' settings. That was set aside, so its forms here are only metastable, and a route through rebuilt ones might have a lower top.", "r²SCAN": -0.33, "PBEsol": -0.28, "RPBE": -0.3}, {"member": "coincidence interface of Rh(111) with β-Si3N4(0001)", "r²SCAN": -0.79, "PBEsol": -0.78, "RPBE": -0.72}], "agreement": {"margin": 0.05, "all methods": {"on_each_member's_sign": {"agree": 4, "disagree": 0}, "on_each_pair's_order": {"agree": 5, "disagree": 0, "too_close_to_tell": 1}}, "PBEsol against r²SCAN": {"on_each_member's_sign": {"agree": 4, "disagree": 0}, "on_each_pair's_order": {"agree": 5, "disagree": 0, "too_close_to_tell": 1}, "mean_difference": -0.0525, "mean_absolute_difference_as_percent_of_the_mean_size": 15.6, "mean_absolute_difference_in_changes_between_members_as_percent_of_their_mean_size": 42.7}, "RPBE against r²SCAN": {"on_each_member's_sign": {"agree": 4, "disagree": 0}, "on_each_pair's_order": {"agree": 5, "disagree": 0, "too_close_to_tell": 1}, "mean_difference": -0.0875, "mean_absolute_difference_as_percent_of_the_mean_size": 24.6, "mean_absolute_difference_in_changes_between_members_as_percent_of_their_mean_size": 65.1}}}, {"quantity": "activation energy in the easiest direction less the perfect crystal's, in eV", "methods_and_checks": ["r²SCAN forms and saddles in the DFT code, from a learned potential's search, with the other methods as single points on those structures, scaled to their own lattices. They're at 0 K, with one defect in a small periodic cell. Each activation energy counts from the lowest state in its own cell, so an interface that binds the mover can have a higher one than the crystal and still carry more. H, B, C, N and O were made to travel only as interstitials. Guests weren't tried inside the liner or cap. This sort missed its lab check, of activation energies along wires' interfaces. Differences between liners or caps were off by 0.39 eV, or 128% of their measured size. Real liners and caps are often amorphous, and ours are crystals."], "members": [{"member": "coincidence interface of Rh(111) with Al-terminated α-Al2O3(0001)", "r²SCAN": -0.91, "PBEsol": -1.08, "RPBE": -0.9}, {"member": "coincidence interface of Rh(111) with O-terminated α-quartz SiO2(0001)", "r²SCAN": -0.62, "PBEsol": -0.5, "RPBE": -0.32}, {"member": "coincidence interface of Rh(111) with Ti-terminated TiN(111)", "note": "For Au in place of Rh, with one Rh vacancy, at the interface: the host can rebuild around it into a structure that is 0.62 eV lower in r²SCAN, at the relaxations' settings. That was set aside, so its forms here are only metastable, and a route through rebuilt ones might have a lower top.", "r²SCAN": -0.33, "PBEsol": -0.4, "RPBE": -0.29}, {"member": "coincidence interface of Rh(111) with β-Si3N4(0001)", "r²SCAN": -0.48, "PBEsol": -0.5, "RPBE": -0.55}], "agreement": {"margin": 0.05, "all methods": {"on_each_member's_sign": {"agree": 4, "disagree": 0}, "on_each_pair's_order": {"agree": 4, "disagree": 1, "too_close_to_tell": 1}}, "PBEsol against r²SCAN": {"on_each_member's_sign": {"agree": 4, "disagree": 0}, "on_each_pair's_order": {"agree": 5, "disagree": 0, "too_close_to_tell": 1}, "mean_difference": -0.035, "mean_absolute_difference_as_percent_of_the_mean_size": 16.2, "mean_absolute_difference_in_changes_between_members_as_percent_of_their_mean_size": 48.9}, "RPBE against r²SCAN": {"on_each_member's_sign": {"agree": 4, "disagree": 0}, "on_each_pair's_order": {"agree": 4, "disagree": 1, "too_close_to_tell": 1}, "mean_difference": 0.07, "mean_absolute_difference_as_percent_of_the_mean_size": 17.9, "mean_absolute_difference_in_changes_between_members_as_percent_of_their_mean_size": 60.6}}}, {"quantity": "activation energy of that mover's dilute flux in the easiest direction less the perfect crystal's, in eV (with the segregation energy counted)", "methods_and_checks": ["r²SCAN forms and saddles in the DFT code, from a learned potential's search, with the other methods as single points on those structures, scaled to their own lattices. They're at 0 K, with one defect in a small periodic cell. Each activation energy counts from the lowest state in its own cell, so an interface that binds the mover can have a higher one than the crystal and still carry more. H, B, C, N and O were made to travel only as interstitials. Guests weren't tried inside the liner or cap. This sort missed its lab check, of activation energies along wires' interfaces. Differences between liners or caps were off by 0.39 eV, or 128% of their measured size. Real liners and caps are often amorphous, and ours are crystals."], "members": [{"member": "coincidence interface of Rh(111) with Al-terminated α-Al2O3(0001)", "r²SCAN": -1.16, "PBEsol": -1.32, "RPBE": -1.19}, {"member": "coincidence interface of Rh(111) with O-terminated α-quartz SiO2(0001)", "r²SCAN": -1.48, "PBEsol": -1.66, "RPBE": -1.61}, {"member": "coincidence interface of Rh(111) with Ti-terminated TiN(111)", "note": "For Au in place of Rh, with one Rh vacancy, at the interface: the host can rebuild around it into a structure that is 0.62 eV lower in r²SCAN, at the relaxations' settings. That was set aside, so its forms here are only metastable, and a route through rebuilt ones might have a lower top.", "r²SCAN": -0.66, "PBEsol": -0.68, "RPBE": -0.6}, {"member": "coincidence interface of Rh(111) with β-Si3N4(0001)", "r²SCAN": -1.27, "PBEsol": -1.28, "RPBE": -1.27}], "agreement": {"margin": 0.05, "all methods": {"on_each_member's_sign": {"agree": 4, "disagree": 0}, "on_each_pair's_order": {"agree": 5, "disagree": 0, "too_close_to_tell": 1}}, "PBEsol against r²SCAN": {"on_each_member's_sign": {"agree": 4, "disagree": 0}, "on_each_pair's_order": {"agree": 5, "disagree": 0, "too_close_to_tell": 1}, "mean_difference": -0.0925, "mean_absolute_difference_as_percent_of_the_mean_size": 8.1, "mean_absolute_difference_in_changes_between_members_as_percent_of_their_mean_size": 25.3}, "RPBE against r²SCAN": {"on_each_member's_sign": {"agree": 4, "disagree": 0}, "on_each_pair's_order": {"agree": 6, "disagree": 0}, "mean_difference": -0.025, "mean_absolute_difference_as_percent_of_the_mean_size": 4.8, "mean_absolute_difference_in_changes_between_members_as_percent_of_their_mean_size": 23.3}}}]}